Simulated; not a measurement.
{"series": "Thermal ALD from RuH2(PF3)4 and AlH(CH3)2", "what_changes": "the film or its face", "about": "These values are gathered from the members' own records, and the series may have further members that aren't given here. A pair of members is compared in the methods that have both. The methods disagree on it if two put it in opposite orders, each by more than any stated margin, and it's otherwise too close to tell if one is within that margin. Signs are counted likewise. A percentage is null where the mean size is within the margin. Agreement between methods doesn't show that they're right.", "quantities": [{"quantity": "the lowest temperature at which the precursor by itself goes on depositing its metal, or a carbide, nitride, oxide or phosphide of it, in K", "methods_and_checks": ["Our own mean-field simulations of thermal ALD on one face of the film, every 25 °C from 50 to 650 °C, with rate constants from plane-wave DFT: rev-vdW-DF2's structures and vibrations, and each functional's single points. Doses are 10 Pa of the precursor for 2 s and 100 Pa of each co-reactant for 10 s. optB88-vdW is close kin to rev-vdW-DF2, and RPBE has no dispersion, which can give a molecule a false barrier to landing. The model has only the film's own surface and buries free carbon only where a quantity says so, so it can miss the decomposition that ends a real window. It assumes that by-products never return, so that an uphill cycle can run, that a dose of Si or B limits itself, and that just one layer of a compound film can react in a cycle, and mixes freely. It also assumes that H and a co-reactant's own species don't crowd the precursor's, though in DFT's layers they do. Many windows rest on that, so a note gives rev-vdW-DF2's value with shared crowding where it differs. Each cycle has its own list of steps, whose choice can change a carbon-bearing precursor's growth hundreds of times, and decide whether there is any. A full layer can jam, since a step's products need their whole size in it, which can give a false lack of growth. Growth can be very sensitive to those sizes: making one residue 7% smaller cut one cycle's a hundredfold, and giving fragments that differ only in H their own sizes, in place of one, moved some onsets by over 200 K, in several functionals alike. Growth counts as the film's where it's near its composition, the precursor doesn't go on depositing with its residues, and no one foreign solid stays favoured, with over one atom a nm² of its foreign elements on the face, through all the doses (in unlimited growth, the precursor's) of the last cycle, or of most of the last ones where they swing. One usually is after some dose, so a real film may be impure. Growth doesn't count as self-limited where a longer dose of the precursor, or of a co-reactant with Al or Zn, was found to raise the deposit steeply, to several layers. All four functionals put every checked deposition from a halide, a carbonyl or RuO4 too far uphill, by about half of its enthalpy's mean size, so a lack of growth, or etching, may be false even where they agree. This model missed our pass mark against published processes (70% of each outcome right, and temperatures within 50 K, better than guessing their median and 75% in order). So did an earlier version, whose cases guided its changes. It ran at its own doses, on flat faces, and is fitted to no case, but wasn't built blind to any. Growth counted, self-limited or not, at any temperature that the paper tried, unless one foreign solid stayed favoured. The figures are rev-vdW-DF2's. Its new cases are too few for a pass. Of 6 processes that grew the metal, it grew it in 3, but all of those are just old cases with one more dose. In 6 that grew an oxide or a nitride, it grew no metal, but nothing else either. For 7 precursors, its temperatures of decomposition were a mean 219 K from the published ones (42% of the absolute temperature; +162 K with its sign), or 120 K (23%; +40 K) if their carbon can become graphite, against 85 K for guessing their median. Many of the published ones are only upper bounds, and one is disputed. On the old cases, which are no test of the changes, it grew the metal in 19 of the 24 that did (RPBE in 4, and rev-vdW-DF2 in 2 if every adsorbate crowds every other), and wrongly in 3 of the 11 that didn't. It was off by 78 K (16%; +58 K) in 18 lowest reported temperatures of growth, against 47 K for guessing, and by 267 K (50%; +255 K) in 8 of decomposition, or 126 K (24%; +37 K) with graphite, against 86 K. Temperatures outside 50 to 650 °C count as those ends, and without graphite 9 of the 15 precursors didn't decompose below 650 °C. Most of the processes that grew the metal burn the ligands of Ru, Rh or Ir, and none confirms the model's growth from a chloride, or of a silicide or an aluminide. The model also missed our pass mark on published processes for Co, Cu, Ni, Pt, W and four nitrides, with no silicide or aluminide among them. They were listed beforehand, but the model was then changed after runs on closely related cycles, and a few weren't calculated. In rev-vdW-DF2 it grew the metal in 13 of 15 that did (7 if every adsorbate crowds every other, and 4 in RPBE), though two of those were only a Cu precursor's own decomposition. The count stayed at 13 until more of nitrogen's steps were added, which made it 14, but that came after these results had been seen, so the gain is no test. It grew the metal in just 2 of 12 more that had been set aside as poorer tests. It grew a conducting nitride in 2 of 10 that did, and only from 450 °C. Of 28 that gave an oxide, another nitride or nothing, it wrongly grew the conductor in 11 (4 with that crowding), and nothing in 14. With O₂ or O₃ as the only co-reactant, all 12 processes of Co, Cu, Ni and W really gave oxides, but it gave the metal in 7. It was off by a mean 122 K (23% of the absolute temperature; +89 K with its sign) in 11 lowest reported temperatures of growth, most of all on the nitrides, against 79 K for guessing their median. In 11 temperatures of decomposition, many only bounds and none on Cu or Ni, it was off by 264 K (51%; +264 K), or 135 K (26%; +84 K) with graphite, against 66 K. Those figures count as 650 °C the 2 that didn't grow below that, and the 7 that didn't decompose (1 with graphite)."], "members": [{"member": "RuAl(100)", "note": "None up to 923 K in RPBE. With shared crowding, 698 K. Any metal from the precursor by itself grows at this compound face's rates, though it would soon cover the face, so such growth may be false. AlF3 leaves as fast as its vapour pressure in the model allows at 425 °C in optB88-vdW. That rate is an upper bound, and the pressure can be several powers of ten off, so any etching, onset or end of growth there is unsure.", "rev-vdW-DF2": 673.0, "r²SCAN+rVV10": 723.0, "optB88-vdW": 798.0}, {"member": "RuAl(110)", "note": "None up to 923 K in RPBE. With shared crowding, 623 K. Any metal from the precursor by itself grows at this compound face's rates, though it would soon cover the face, so such growth may be false.", "rev-vdW-DF2": 398.0, "r²SCAN+rVV10": 448.0, "optB88-vdW": 373.0}], "agreement": {"margin": 25.0, "all methods": {"on_each_member's_sign": {"agree": 2, "disagree": 0}, "on_each_pair's_order": {"agree": 1, "disagree": 0}}, "r²SCAN+rVV10 against rev-vdW-DF2": {"on_each_member's_sign": {"agree": 2, "disagree": 0}, "on_each_pair's_order": {"agree": 1, "disagree": 0}, "mean_difference": 50.0, "mean_absolute_difference_as_percent_of_the_mean_size": 9.3, "mean_absolute_difference_in_changes_between_members_as_percent_of_their_mean_size": 0.0}, "optB88-vdW against rev-vdW-DF2": {"on_each_member's_sign": {"agree": 2, "disagree": 0}, "on_each_pair's_order": {"agree": 1, "disagree": 0}, "mean_difference": 50.0, "mean_absolute_difference_as_percent_of_the_mean_size": 14.0, "mean_absolute_difference_in_changes_between_members_as_percent_of_their_mean_size": 54.5}}}, {"quantity": "the width of the film's window of self-limited growth up to 400 °C, in K (25 for each temperature in it)", "methods_and_checks": ["Our own mean-field simulations of thermal ALD on one face of the film, every 25 °C from 50 to 650 °C, with rate constants from plane-wave DFT: rev-vdW-DF2's structures and vibrations, and each functional's single points. Doses are 10 Pa of the precursor for 2 s and 100 Pa of each co-reactant for 10 s. optB88-vdW is close kin to rev-vdW-DF2, and RPBE has no dispersion, which can give a molecule a false barrier to landing. The model has only the film's own surface and buries free carbon only where a quantity says so, so it can miss the decomposition that ends a real window. It assumes that by-products never return, so that an uphill cycle can run, that a dose of Si or B limits itself, and that just one layer of a compound film can react in a cycle, and mixes freely. It also assumes that H and a co-reactant's own species don't crowd the precursor's, though in DFT's layers they do. Many windows rest on that, so a note gives rev-vdW-DF2's value with shared crowding where it differs. Each cycle has its own list of steps, whose choice can change a carbon-bearing precursor's growth hundreds of times, and decide whether there is any. A full layer can jam, since a step's products need their whole size in it, which can give a false lack of growth. Growth can be very sensitive to those sizes: making one residue 7% smaller cut one cycle's a hundredfold, and giving fragments that differ only in H their own sizes, in place of one, moved some onsets by over 200 K, in several functionals alike. Growth counts as the film's where it's near its composition, the precursor doesn't go on depositing with its residues, and no one foreign solid stays favoured, with over one atom a nm² of its foreign elements on the face, through all the doses (in unlimited growth, the precursor's) of the last cycle, or of most of the last ones where they swing. One usually is after some dose, so a real film may be impure. Growth doesn't count as self-limited where a longer dose of the precursor, or of a co-reactant with Al or Zn, was found to raise the deposit steeply, to several layers. All four functionals put every checked deposition from a halide, a carbonyl or RuO4 too far uphill, by about half of its enthalpy's mean size, so a lack of growth, or etching, may be false even where they agree. This model missed our pass mark against published processes (70% of each outcome right, and temperatures within 50 K, better than guessing their median and 75% in order). So did an earlier version, whose cases guided its changes. It ran at its own doses, on flat faces, and is fitted to no case, but wasn't built blind to any. Growth counted, self-limited or not, at any temperature that the paper tried, unless one foreign solid stayed favoured. The figures are rev-vdW-DF2's. Its new cases are too few for a pass. Of 6 processes that grew the metal, it grew it in 3, but all of those are just old cases with one more dose. In 6 that grew an oxide or a nitride, it grew no metal, but nothing else either. For 7 precursors, its temperatures of decomposition were a mean 219 K from the published ones (42% of the absolute temperature; +162 K with its sign), or 120 K (23%; +40 K) if their carbon can become graphite, against 85 K for guessing their median. Many of the published ones are only upper bounds, and one is disputed. On the old cases, which are no test of the changes, it grew the metal in 19 of the 24 that did (RPBE in 4, and rev-vdW-DF2 in 2 if every adsorbate crowds every other), and wrongly in 3 of the 11 that didn't. It was off by 78 K (16%; +58 K) in 18 lowest reported temperatures of growth, against 47 K for guessing, and by 267 K (50%; +255 K) in 8 of decomposition, or 126 K (24%; +37 K) with graphite, against 86 K. Temperatures outside 50 to 650 °C count as those ends, and without graphite 9 of the 15 precursors didn't decompose below 650 °C. Most of the processes that grew the metal burn the ligands of Ru, Rh or Ir, and none confirms the model's growth from a chloride, or of a silicide or an aluminide. The model also missed our pass mark on published processes for Co, Cu, Ni, Pt, W and four nitrides, with no silicide or aluminide among them. They were listed beforehand, but the model was then changed after runs on closely related cycles, and a few weren't calculated. In rev-vdW-DF2 it grew the metal in 13 of 15 that did (7 if every adsorbate crowds every other, and 4 in RPBE), though two of those were only a Cu precursor's own decomposition. The count stayed at 13 until more of nitrogen's steps were added, which made it 14, but that came after these results had been seen, so the gain is no test. It grew the metal in just 2 of 12 more that had been set aside as poorer tests. It grew a conducting nitride in 2 of 10 that did, and only from 450 °C. Of 28 that gave an oxide, another nitride or nothing, it wrongly grew the conductor in 11 (4 with that crowding), and nothing in 14. With O₂ or O₃ as the only co-reactant, all 12 processes of Co, Cu, Ni and W really gave oxides, but it gave the metal in 7. It was off by a mean 122 K (23% of the absolute temperature; +89 K with its sign) in 11 lowest reported temperatures of growth, most of all on the nitrides, against 79 K for guessing their median. In 11 temperatures of decomposition, many only bounds and none on Cu or Ni, it was off by 264 K (51%; +264 K), or 135 K (26%; +84 K) with graphite, against 66 K. Those figures count as 650 °C the 2 that didn't grow below that, and the 7 that didn't decompose (1 with graphite)."], "members": [{"member": "RuAl(100)", "note": "Any metal from the precursor by itself grows at this compound face's rates, though it would soon cover the face, so such growth may be false. AlF3 leaves as fast as its vapour pressure in the model allows at 425 °C in optB88-vdW. That rate is an upper bound, and the pressure can be several powers of ten off, so any etching, onset or end of growth there is unsure.", "rev-vdW-DF2": 0.0, "r²SCAN+rVV10": 0.0, "optB88-vdW": 0.0, "RPBE": 0.0}, {"member": "RuAl(110)", "note": "Any metal from the precursor by itself grows at this compound face's rates, though it would soon cover the face, so such growth may be false.", "rev-vdW-DF2": 0.0, "r²SCAN+rVV10": 0.0, "optB88-vdW": 0.0, "RPBE": 0.0}], "agreement": {"margin": 25.0, "all methods but RPBE": {"on_each_member's_sign": {"agree": 0, "disagree": 0, "too_close_to_tell": 2}, "on_each_pair's_order": {"agree": 0, "disagree": 0, "too_close_to_tell": 1}}, "all methods": {"on_each_member's_sign": {"agree": 0, "disagree": 0, "too_close_to_tell": 2}, "on_each_pair's_order": {"agree": 0, "disagree": 0, "too_close_to_tell": 1}}, "r²SCAN+rVV10 against rev-vdW-DF2": {"on_each_member's_sign": {"agree": 0, "disagree": 0, "too_close_to_tell": 2}, "on_each_pair's_order": {"agree": 0, "disagree": 0, "too_close_to_tell": 1}, "mean_difference": 0.0, "mean_absolute_difference_as_percent_of_the_mean_size": null, "mean_absolute_difference_in_changes_between_members_as_percent_of_their_mean_size": null}, "optB88-vdW against rev-vdW-DF2": {"on_each_member's_sign": {"agree": 0, "disagree": 0, "too_close_to_tell": 2}, "on_each_pair's_order": {"agree": 0, "disagree": 0, "too_close_to_tell": 1}, "mean_difference": 0.0, "mean_absolute_difference_as_percent_of_the_mean_size": null, "mean_absolute_difference_in_changes_between_members_as_percent_of_their_mean_size": null}, "RPBE against rev-vdW-DF2": {"on_each_member's_sign": {"agree": 0, "disagree": 0, "too_close_to_tell": 2}, "on_each_pair's_order": {"agree": 0, "disagree": 0, "too_close_to_tell": 1}, "mean_difference": 0.0, "mean_absolute_difference_as_percent_of_the_mean_size": null, "mean_absolute_difference_in_changes_between_members_as_percent_of_their_mean_size": null}}}]}